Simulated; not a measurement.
{"property": "nucleation of a metal on a surface: a small cluster, flat against heaped", "metal": "Ru", "atoms": 2, "substrate": "monolayer h-BN", "series": ["Ru clusters on monolayer h-BN, by the number of atoms", "Clusters of 2 atoms on monolayer h-BN, by the metal", "Clusters of 2 Ru atoms, by the substrate"], "slab": "It's one free-standing layer. Its cell has 50 atoms.", "method": "Plane-wave PAW DFT, with a dipole correction, a 2×2 k-mesh and 0.03 eV of Gaussian smearing, from which the energies are extrapolated to none. r²SCAN+rVV10 (cutoff 510 eV) chose the structures. PBEsol (510 eV) and rev-vdW-DF2 (510 eV) relaxed those again wherever they give a value, with no wider search. Each of these has its own lattice constant. HSE06+D3(BJ) (510 eV) gives single points on r²SCAN+rVV10's structures. In the DFT code each final energy had a search for lower electronic states with collinear spins, which doesn't try every magnetic order. There is no spin–orbit, zero-point or thermal term, and no vibrations were calculated. The free atom is in each method's lowest state, which needn't be the real atom's.", "search": "The learned potentials PET-MAD-S v1.6.0 and PET-OMat-S v1.0.0 (with D3) and a third one relaxed 350 random, grown and altered starts, and any that split or came within 4.3 Å of its periodic image was dropped. r²SCAN+rVV10 at 450 eV on a 1×1 k-mesh shifted off Γ began to relax 15 of their low structures, and went on with 8, of which 3 had the full settings. A potential also chose some of the relaxations' steps, but every structure here ends on DFT's own forces (at most 0.06 eV/Å, or 0.08 in the other relaxed methods).", "definitions": "A cluster is heaped if an atom sits on top of others, or stands over 1.2 Å above one and clearly further from the slab, so an upright one counts. Any other is called flat, and can be tilted, puckered or even three-dimensional. Either may be a saddle. One under which a bond of the slab has parted counts apart, as reacted. Reactions, alloying and defects weren't searched for. But for their difference, the energies are of the lower of flat and heaped, and a positive binding is a gain.", "known_errors": "This method missed our own marks against measurements. In r²SCAN+rVV10, dimers' binding on metals had a median error of 47% (0.09 eV; always guessing the measured median gives 34%), too strong in 6 of 14, with the right sign in 10 of 11 changes over 0.1 eV. Lone atoms' binding, nearly all on metals, had a median error of 26% (0.53 eV; always guessing the measured median gives 15%), too strong in 21 of 26, with the right sign in 48 of 62 changes over 0.1 eV. Whether the flat cluster of six is the lower gave the observed wetting in 50 of 59 pairs, and wrongly said 'wets' in 9 and 'does not wet' in 0, while guessing that metals alone are wetted gets 50. No nitride, silica or passivated face was among these. A search of twice the effort from another seed, on 25 random pairs of this sort, ended over 0.1 eV lower for 8 of 129 structures and as much higher for 1 (by at most 1.2 eV, or 11% of that one's binding against free atoms). It found 6 forms that the first hadn't, and missed 3. With a denser mesh (and a metal one layer thicker) or a wider sheet, the binding per atom of 12 clusters of four against free atoms moved by at most 0.09 eV (2%). Heaped less flat moved by at most 0.11 eV (10% of its mean size), but for one case whose new search missed the lowest heap, by 2.0 eV.", "energies_eV": {"heaped less flat, for the whole cluster (positive if flat is lower)": {"r²SCAN+rVV10": 0.16, "PBEsol": 0.42, "rev-vdW-DF2": 0.19, "HSE06+D3(BJ)": 0.04}, "binding per atom, against lone adatoms": {"r²SCAN+rVV10": 1.08, "PBEsol": 1.23, "rev-vdW-DF2": 1.27, "HSE06+D3(BJ)": 0.72}, "binding of the last atom, against a lone adatom": {"r²SCAN+rVV10": 2.17, "PBEsol": 2.45, "rev-vdW-DF2": 2.55, "HSE06+D3(BJ)": 1.45}, "energy per atom over the bulk metal": {"r²SCAN+rVV10": 4.7, "PBEsol": 4.92, "rev-vdW-DF2": 4.7}, "binding per atom, against free atoms": {"r²SCAN+rVV10": 1.97, "PBEsol": 2.84, "rev-vdW-DF2": 2.46, "HSE06+D3(BJ)": 1.49}}, "agreement_on_the_sign": {"heaped less flat, for the whole cluster (positive if flat is lower)": "too close to tell, as a value is within 0.05 eV of zero", "binding per atom, against lone adatoms": "all 4 methods agree"}, "structures_in_r²SCAN+rVV10": {"surface_cell_ang": [[12.5, 0.0], [6.25, 10.82]], "flat": {"shape": "a line", "raised_atoms": 0, "distances_between_neighbours_ang": [2.14], "each_atom's_nearest_in_the_slab_ang": ["N 2.19, B 2.35", "N 2.20, B 2.36"], "heights_over_the_clean_slab's_highest_atom_but_H_ang": [2.25, 2.26], "largest_move_of_a_slab_atom_but_H_ang": 0.17, "bader_charge_e": 0.16, "atoms'_Hirshfeld_moments_muB": [1.9, 2.0], "moment_of_the_cell_muB": 4.0, "highest_filled_and_lowest_empty_level_on_the_mesh_from_the_vacuum_eV": [-4.63, -3.49], "binding_within_the_cluster_lifted_off_and_frozen_eV": 2.78, "binding_of_that_frozen_cluster_to_the_slab_eV": 1.17, "distance_to_its_periodic_image_ang": 10.4, "atoms_from_its_middle_ang": ["Ru 0.53 0.93 -0.01", "Ru -0.53 -0.93 0.01"], "nearest_slab_atoms_ang": ["N 0.27 1.28 -2.16", "N -0.99 -0.89 -2.15", "B 1.55 0.53 -2.09", "B 0.30 -1.62 -2.09", "B -1.00 0.57 -2.16", "B 0.27 2.74 -2.21", "B -2.25 -1.62 -2.21", "N 1.54 -0.90 -2.28", "N 2.79 1.28 -2.21", "N 0.28 -3.07 -2.20"]}, "heaped": {"shape": "a line", "raised_atoms": 1, "distances_between_neighbours_ang": [2.15], "each_atom's_nearest_in_the_slab_ang": ["N 2.20, B 2.44, B 2.47", "B 3.34"], "heights_over_the_clean_slab's_highest_atom_but_H_ang": [2.16, 3.38], "largest_move_of_a_slab_atom_but_H_ang": 0.07, "bader_charge_e": 0.06, "atoms'_Hirshfeld_moments_muB": [-1.3, -2.6], "moment_of_the_cell_muB": -4.0, "highest_filled_and_lowest_empty_level_on_the_mesh_from_the_vacuum_eV": [-4.49, -3.41], "binding_within_the_cluster_lifted_off_and_frozen_eV": 2.79, "binding_of_that_frozen_cluster_to_the_slab_eV": 1.0, "distance_to_its_periodic_image_ang": 11.0, "atoms_from_its_middle_ang": ["Ru -0.75 0.47 -0.61", "Ru 0.75 -0.47 0.61"], "nearest_slab_atoms_ang": ["N -0.20 0.11 -2.71", "B -0.19 1.57 -2.71", "B -1.46 -0.63 -2.70", "N -1.45 2.28 -2.74", "N -2.71 0.11 -2.76", "B 1.07 -0.62 -2.71", "B -2.71 1.56 -2.77", "N 1.06 2.28 -2.79"]}}, "states_in_HSE06+D3(BJ)": {"flat": {"moment_of_the_cell_muB": 4.0, "highest_filled_and_lowest_empty_level_on_the_mesh_from_the_vacuum_eV": [-4.57, -2.96]}, "heaped": {"moment_of_the_cell_muB": -4.0, "highest_filled_and_lowest_empty_level_on_the_mesh_from_the_vacuum_eV": [-4.49, -2.84]}, "clean slab": {"band_edges_from_the_vacuum_on_a_3x3_mesh_through_Gamma_eV": [-6.57, -0.9]}, "D3's_part_of_heaped_less_flat_which_can_jump_with_coordination_eV": 0.09}, "lone_adatom": {"binding_against_the_free_atom_eV": {"r²SCAN+rVV10": 0.89, "PBEsol": 1.62, "rev-vdW-DF2": 1.19, "HSE06+D3(BJ)": 0.77}, "in_r²SCAN+rVV10": {"each_atom's_nearest_in_the_slab_ang": ["B 2.28, B 2.29, B 2.30, N 2.35, N 2.35, N 2.36"], "heights_over_the_clean_slab's_highest_atom_but_H_ang": [1.77], "largest_move_of_a_slab_atom_but_H_ang": 0.08, "bader_charge_e": 0.23, "atoms'_Hirshfeld_moments_muB": [1.9], "moment_of_the_cell_muB": 2.0, "highest_filled_and_lowest_empty_level_on_the_mesh_from_the_vacuum_eV": [-4.02, -2.66]}}, "free_atom's_unpaired_electrons": {"r²SCAN+rVV10": 4.0, "PBEsol": 4.0, "rev-vdW-DF2": 4.0, "HSE06+D3(BJ)": 4.0}, "bulk_metal_cohesive_energy_eV": {"r²SCAN+rVV10": 6.67, "PBEsol": 7.77, "rev-vdW-DF2": 7.16}, "clean_slab_in_r²SCAN+rVV10": {"band_edges_from_the_vacuum_on_a_3x3_mesh_through_Gamma_eV": [-6.04, -0.84]}, "run_times": ["relaxations with a learned potential, and not DFT, 6 runs (51 to 52 atoms): 1 to 11 s each on one shared H100.", "search for a cluster's structures on the learned potential PET-MAD-S v1.6.0, 2 runs (51 to 52 atoms): 163 to 196 s each on 8 vCPUs (AMD EPYC).", "search for a cluster's structures on the learned potential PET-OMat-S v1.0.0, 2 runs (51 to 52 atoms): 92 to 176 s each on 8 vCPUs (AMD EPYC).", "r²SCAN+rVV10 points of a first look at a cluster, in the DFT code, 8 runs (51 to 52 atoms): 85 to 304 s each on 8 vCPUs (AMD EPYC, AMD EPYC 9755, Intel Xeon).", "r²SCAN+rVV10 points of a first look at a cluster (first steps chosen on PET-MAD-S v1.6.0, corrected to them), in the DFT code, 7 runs (51 to 52 atoms): 81 to 578 s each on 8 vCPUs (AMD EPYC, Intel Xeon).", "r²SCAN+rVV10 points of a first look at a cluster (first steps chosen on PET-OMat-S v1.0.0, corrected to them), in the DFT code, 6 runs (51 to 52 atoms): 58 to 372 s each on 8 vCPUs (AMD EPYC, Intel Xeon).", "r²SCAN+rVV10 points that relax a cluster (first steps chosen on PET-MAD-S v1.6.0, corrected to them), in the DFT code, 4 runs (51 to 52 atoms): 159 to 1,024 s each on 8 vCPUs (AMD EPYC, AMD EPYC 9755, Intel Xeon).", "r²SCAN+rVV10 points that relax a cluster, in the DFT code, 4 runs (51 to 52 atoms): 33 to 292 s each on 8 vCPUs (AMD EPYC, Intel Xeon).", "r²SCAN+rVV10 points that relax a cluster (first steps chosen on PET-OMat-S v1.0.0, corrected to them), in the DFT code, 2 runs (52 atoms): 146 to 605 s each on 8 vCPUs (AMD EPYC, Intel Xeon).", "r²SCAN+rVV10 points that relax a cluster, with the search for lower states (first steps chosen on PET-MAD-S v1.6.0, corrected to them), in the DFT code, 2 runs (52 atoms): 230 to 1,373 s each on 16 vCPUs (Intel Xeon).", "r²SCAN+rVV10 points that relax a cluster, with the search for lower states (first steps chosen on PET-OMat-S v1.0.0, corrected to them), in the DFT code (52 atoms): 375 s on 16 vCPUs (AMD EPYC).", "PBEsol points that relax a cluster, with the search for lower states (first steps chosen on PET-MAD-S v1.6.0, corrected to them), in the DFT code (52 atoms): 305 s on 16 vCPUs (Intel Xeon).", "rev-vdW-DF2 points that relax a cluster, with the search for lower states (first steps chosen on PET-MAD-S v1.6.0, corrected to them), in the DFT code (52 atoms): 288 s on 16 vCPUs (Intel Xeon).", "HSE06+D3(BJ) single point of a cluster on its slab, with the search for lower states, in the DFT code, 3 runs (51 to 52 atoms): 522 to 5,562 s each on 32 vCPUs (AMD EPYC, Intel Xeon).", "r²SCAN+rVV10 single points of a cluster lifted off its slab, with the search for lower states, in the DFT code, 2 runs (2 atoms): 231 to 289 s each on 8 vCPUs (AMD EPYC 9755).", "PBEsol points that relax a cluster, with the search for lower states (first steps chosen on PET-OMat-S v1.0.0, corrected to them), in the DFT code (52 atoms): 101 s on 16 vCPUs (AMD EPYC).", "rev-vdW-DF2 points that relax a cluster, with the search for lower states (first steps chosen on PET-OMat-S v1.0.0, corrected to them), in the DFT code (52 atoms): 205 s on 16 vCPUs (AMD EPYC).", "r²SCAN+rVV10 scan of a sheet's lattice constant in the DFT code (2 atoms): 7 s on 8 vCPUs (AMD EPYC).", "r²SCAN+rVV10 relaxation of a clean slab (50 atoms): 45 s on 16 vCPUs (AMD EPYC).", "test of whether clusters break a slab's bonds, on the learned potential PET-MAD-S v1.6.0 (54 atoms): 108 s on 4 vCPUs (AMD EPYC).", "test of whether clusters break a slab's bonds, on the learned potential PET-OMat-S v1.0.0 (54 atoms): 79 s on 4 vCPUs (AMD EPYC).", "drawing of a cluster's random starts, 14 runs (51 to 56 atoms): 2 to 3 s each on 4 vCPUs (AMD EPYC).", "r²SCAN+rVV10 points that relax a cluster, with the search for lower states, in the DFT code (51 atoms): 89 s on 16 vCPUs (AMD EPYC).", "PBEsol scan of a sheet's lattice constant in the DFT code (2 atoms): 7 s on 8 vCPUs (AMD EPYC).", "PBEsol relaxation of a clean slab, 2 runs (50 atoms): 6 to 28 s each on 16 vCPUs (AMD EPYC).", "PBEsol points that relax a cluster, with the search for lower states, in the DFT code (51 atoms): 106 s on 16 vCPUs (Intel Xeon).", "rev-vdW-DF2 scan of a sheet's lattice constant in the DFT code (2 atoms): 8 s on 8 vCPUs (AMD EPYC).", "rev-vdW-DF2 relaxation of a clean slab, 2 runs (50 atoms): 8 to 46 s each on 16 vCPUs (AMD EPYC).", "rev-vdW-DF2 points that relax a cluster, with the search for lower states, in the DFT code (51 atoms): 105 s on 16 vCPUs (Intel Xeon).", "r²SCAN+rVV10 single point of a clean slab, with the search for lower states, in the DFT code (50 atoms): 43 s on 16 vCPUs (AMD EPYC).", "r²SCAN+rVV10 states of a free atom in the DFT code (1 atoms): 43 s on 8 vCPUs (AMD EPYC).", "r²SCAN+rVV10 relaxation of a bulk metal in the DFT code (2 atoms): 17 s on 8 vCPUs (AMD EPYC).", "r²SCAN+rVV10 single point of a clean slab, for its band edges, in the DFT code (50 atoms): 10 s on one H200.", "PBEsol single point of a clean slab, with the search for lower states, in the DFT code (50 atoms): 32 s on 16 vCPUs (AMD EPYC).", "PBEsol states of a free atom in the DFT code (1 atoms): 14 s on 8 vCPUs (AMD EPYC).", "PBEsol relaxation of a bulk metal in the DFT code (2 atoms): 10 s on 8 vCPUs (AMD EPYC).", "rev-vdW-DF2 single point of a clean slab, with the search for lower states, in the DFT code (50 atoms): 36 s on 16 vCPUs (AMD EPYC).", "rev-vdW-DF2 states of a free atom in the DFT code (1 atoms): 30 s on 8 vCPUs (AMD EPYC).", "rev-vdW-DF2 relaxation of a bulk metal in the DFT code (2 atoms): 11 s on 8 vCPUs (AMD EPYC).", "HSE06+D3(BJ) single point of a clean slab, with the search for lower states, in the DFT code (50 atoms): 21 s on one H100.", "HSE06+D3(BJ) states of a free atom in the DFT code (1 atoms): 48 s on 8 vCPUs (AMD EPYC).", "HSE06+D3(BJ) single point of a clean slab, for its band edges, in the DFT code (50 atoms): 11 s on one H200."]}